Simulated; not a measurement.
{"series": "Adsorption of the compounds MMe3 on hydroxylated monoclinic ZrO₂(-111), with 4.5 bridging OH per nm²", "what_changes": "the central atom M", "about": "These values are gathered from the members' own records, and the series may have further members that aren't given here. A pair of members is compared in the methods that have both. The methods disagree on it if two put it in opposite orders, each by more than any stated margin, and it's otherwise too close to tell if one is within that margin. Signs are counted likewise. A percentage is null where the mean size is within the margin. Agreement between methods doesn't show that they're right.", "quantities": [{"quantity": "adsorption energy, in eV", "methods_and_checks": ["Plane-wave PAW DFT, with one adsorbate in a periodic slab's cell. A learned potential proposed the poses, r²SCAN+rVV10 relaxed the best, and the other functionals took its lowest structure, which they relaxed again on metals and left as it was elsewhere, so another form may be lower in them. Each value is for the lowest structure found in which the adsorbate stays whole, counted from the clean slab and the free adsorbate, and is negative for binding. A member that reacted in every start, or in effect in its lowest structure, is missing. Reactions weren't searched for and no barrier was calculated, so a member with no remark on a lower product may be only metastable too. Members can also differ in their cell, as each one's coverage shows, and unlike surfaces in their slab's thickness and in how fully they're ended."], "members": [{"member": "BMe3", "note": "0.8 per nm²; B bonded to the surface's O at 1.58 Å, with 1 Zr–O bond of the slab opened; its class is unchecked against measurements", "r²SCAN+rVV10": -1.07, "rev-vdW-DF2": -0.81, "RPBE-D3": -0.72, "HSE06-D3": -1.18, "ωB97M-V": -1.17}, {"member": "GaMe3", "note": "0.8 per nm²; Ga bonded to the surface's O at 2.04 Å, with 1 Zr–O bond of the slab opened; its class is unchecked against measurements", "r²SCAN+rVV10": -1.37, "rev-vdW-DF2": -1.05, "RPBE-D3": -1.1, "HSE06-D3": -1.5, "ωB97M-V": -1.37}, {"member": "InMe3", "note": "0.8 per nm²; In bonded to the surface's O at 2.23 Å, with 1 Zr–O bond of the slab opened; its class is unchecked against measurements", "r²SCAN+rVV10": -1.41, "rev-vdW-DF2": -1.02, "RPBE-D3": -1.0, "HSE06-D3": -1.53, "ωB97M-V": -1.42}], "agreement": {"margin": 0.05, "all methods": {"on_each_member's_sign": {"agree": 3, "disagree": 0}, "on_each_pair's_order": {"agree": 2, "disagree": 0, "too_close_to_tell": 1}}, "rev-vdW-DF2 against r²SCAN+rVV10": {"on_each_member's_sign": {"agree": 3, "disagree": 0}, "on_each_pair's_order": {"agree": 2, "disagree": 0, "too_close_to_tell": 1}, "mean_difference": 0.323, "mean_absolute_difference_as_percent_of_the_mean_size": 25.2, "mean_absolute_difference_in_changes_between_members_as_percent_of_their_mean_size": 38.2}, "RPBE-D3 against r²SCAN+rVV10": {"on_each_member's_sign": {"agree": 3, "disagree": 0}, "on_each_pair's_order": {"agree": 2, "disagree": 0, "too_close_to_tell": 1}, "mean_difference": 0.343, "mean_absolute_difference_as_percent_of_the_mean_size": 26.8, "mean_absolute_difference_in_changes_between_members_as_percent_of_their_mean_size": 41.2}, "HSE06-D3 against r²SCAN+rVV10": {"on_each_member's_sign": {"agree": 3, "disagree": 0}, "on_each_pair's_order": {"agree": 2, "disagree": 0, "too_close_to_tell": 1}, "mean_difference": -0.12, "mean_absolute_difference_as_percent_of_the_mean_size": 9.4, "mean_absolute_difference_in_changes_between_members_as_percent_of_their_mean_size": 5.9}, "ωB97M-V against r²SCAN+rVV10": {"on_each_member's_sign": {"agree": 3, "disagree": 0}, "on_each_pair's_order": {"agree": 2, "disagree": 0, "too_close_to_tell": 1}, "mean_difference": -0.0367, "mean_absolute_difference_as_percent_of_the_mean_size": 2.9, "mean_absolute_difference_in_changes_between_members_as_percent_of_their_mean_size": 29.4}}}]}